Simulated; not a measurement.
{"material": "P-62m Pt₂Ge(11-21) on R-3 CaPdF₆(01-12)", "family": "metals on semiconductors and insulators", "design": {"substrate": "CaPdF6", "film": "Pt2Ge", "fit": 1}, "method": "One abrupt interface between two stoichiometric slabs in vacuum, at 0 K, with the film strained to the substrate. Indices are on the axes of each space group's standard setting. Each crystal was relaxed beforehand in r²SCAN+rVV10 in VASP. The learned potential PET-MAD ranked its faces and endings, and with D3 chose the arrangement, and but for magnetic metals and some other magnets set the film's thinning and inner displacements and each slab's far face, which DFT holds as they are. r²SCAN+rVV10 in our DFT code (PAW, 480 eV, dipole correction) relaxed up to 6 Å on each side of the interface, and the same atoms of each slab alone, for up to three pairs of endings. The values are those of the pair with the highest work of separation less the cost of its two cuts, which is the potential's less what the bare slabs gain in DFT. Band edges are those of the unstrained bulk crystals in HSE06, plus any spin–orbit shift from r²SCAN in VASP, lined up by the atoms' potentials in each slab's middle, and followed to the interface along any field there.", "check_against_measurements": {"summary": "The barriers were compared with published measurements on 249 pairs, whatever face was measured and with a pair's two barriers related by its measured gap, and were 0.45 eV off for electrons and 0.53 for holes (root mean square), with the largest misses on wide gaps. Their differences between two substrates under one metal beat predicting none, though for electrons only narrowly without the gaps of over 5 eV, but those between two metals on one substrate didn't: they were 0.44 eV off against 0.38, though 70% of those measured at 0.2 eV or more had the right sign. The works were compared with those of 62 pairs, mostly from liquid drops on ceramics or glass and then raised by 28% (the median by which the solid metals' calculated surface energies exceed their liquids' measured surface tensions), and were 0.76 J/m² too high on average, most of all on nitrides, SiC and diamond, and their differences were worse than predicting none (1.04 against 0.54 J/m²). The dipole is unchecked. Where two metals' barriers were calculated to differ by 0.65 eV or more, the measured difference was typically a third of that, so a ranking of metals is the calculation's, and may not hold in real contacts. The 25 electron barriers that were calculated at 0.6 eV or less, with 1.5 eV or more for holes, were 0.5 eV too low on average. About a fifth of the library was added after this comparison: most of its magnets, ordered alloys and semimetals, every crystal of over 24 atoms, and those with Pr, Nd or a noble gas. Eleven electron barriers with those metals, seven of them Cr's, were then 0.77 eV off, or 0.43 without Cr on BN, which was 2.2 eV too low. Three more were stopped unfinished.", "properties": {"electron barrier": {"bar": "missed, with an error in a change of substrate of 0.63 eV, against a bar of 0.40 and 1.31 for predicting no change", "least_change_taken_as_resolved": "0.65 eV"}, "hole barrier": {"bar": "missed, with an error in a change of substrate of 0.80 eV, against a bar of 0.40 and 1.71 for predicting no change", "least_change_taken_as_resolved": "0.8 eV"}}, "failed": {"a barrier's change between two metals on one substrate": "an error of 0.44 eV, against a bar of 0.40 and 0.38 for predicting no change", "work of separation": "an error in a change of 1.04 J/m², against a bar of 0.45 and 0.54 for predicting no change"}}, "known_limit": "Against measurements of liquid metals on crystals with a gap, this method's works of separation did worse than predicting no change. They are those of ideal, clean faces, and can be many times the measured ones, above all on diamond, SiC and nitrides. Our DFT code often warns that a k-mesh, which is shifted off Γ, lacks the crystal's symmetry. For 107 bulk crystals with that warning, the HSE06 gaps were within 0.1 eV of VASP's. Its effect on the slabs is untested.", "warnings": ["Nothing tests how far the two crystals would react in time, or whether this interface could be grown. Other faces, endings or oxygen contents can give very different values."], "caution": "Some of these results are doubtful; see the notes after them.", "substrate": {"formula": "CaPdF6", "space_group": "R-3", "lattice_lengths_A": [5.058, 5.058, 14.7], "face": "(01-12)", "cells_in_the_ending": 1, "outer_planes_before_relaxing": "F, F₂ at 1.0 Å, CaPd at 1.7 Å, F₂ at 2.3 Å", "on_the_relaxed_bare_face": "each element's outermost atom lies at a depth of 0.0 Å for F, 1.6 Å for Pd and 1.7 Å for Ca", "hse06_gap_eV": 4.43, "r2scan_rvv10_gap_without_spin_orbit_coupling_eV": 2.65, "spin_orbit_coupling_included": true, "bare_ionisation_energy_eV": 10.47, "bare_electron_affinity_eV": 6.03}, "film": {"formula": "Pt2Ge", "space_group": "P-62m", "lattice_lengths_A": [6.712, 6.712, 3.548], "face": "(11-21)", "cells_in_the_ending": 1, "outer_planes_before_relaxing": "Pt₂Ge₂, Pt₃ at 0.7 Å, PtGe at 1.1 Å, Pt₂Ge₂ at 2.6 Å", "on_the_relaxed_bare_face": "each element's outermost atom lies at a depth of 0.0 Å for Ge and 0.0 Å for Pt", "note": "The lattice lengths are the unstrained crystal's, and the bare levels the strained film's.", "bare_work_function_eV": 5.25}, "fit": "1 cell of Pt₂Ge(11-21) on 2 of CaPdF₆(01-12), with [1-213] along [20-2-1], in 57.7 Å² and 125 atoms; the film is strained by +3.6% and −1.9% in the plane and −0.6% along its normal", "values": {"electron_barrier_eV": 1.28, "hole_barrier_eV": 3.16, "work_of_separation_J_per_m2": 1.08, "shortest_distance_across_A": 1.79, "interface_dipole_eV": -2.06}, "standard_errors": {}, "definitions": {"electron_barrier_eV": "The substrate's conduction edge less the Fermi level.", "hole_barrier_eV": "The Fermi level less the substrate's valence edge.", "work_of_separation_J_per_m2": "The energy to part the interface into two relaxed slabs, with the film still strained.", "shortest_distance_across_A": "The shortest distance between an atom of the substrate and one of the film.", "interface_dipole_eV": "How far joining raises the film's levels against the substrate's, from where a common vacuum level puts them."}, "search": ["the learned potential PET-MAD, with D3's dispersion, relaxed 32 placings, and has a work of separation of 0.99 J/m² for this one", "CaPdF₆ ends, before relaxing and in one cell of its face, in F, F₂ at 1.0 Å, CaPd at 1.7 Å, F₂ at 2.3 Å", "Pt₂Ge ends, before relaxing and in one cell of its face, in Pt₂Ge₂, Pt₃ at 0.7 Å, PtGe at 1.1 Å, Pt₂Ge₂ at 2.6 Å"], "other_endings": [], "bonding": "shortest distance across 1.79 Å (Ge–F, the film's atom first); contacts within 1.17 times their covalent radii and 0.7 Å of both atoms' shortest: Ge–F 3.5 per nm² at 1.79–1.93 Å, Pt–F 3.5 per nm² at 2.07–2.26 Å", "structure": {"cell_A": [[5.058, 5.704, 0.0], [-5.058, 5.704, 0.0], [0.0, 0.0, 44.8]], "symbols": "F F F Ca Pd F F F F F F Ca Pd F F F F F F Ca Pd F F F F F F Ca Pd F F F F F F Ca Pd F F F F F F Ca Pd F F F F F F Ca Pd F F F F F F Ca Pd F F F F F F Ca Pd F F F F F F Ca Pd F F F Ge Pt Pt Pt Pt Pt Pt Ge Ge Ge Pt Pt Pt Pt Pt Pt Ge Ge Ge Pt Pt Pt Pt Pt Pt Ge Ge Ge Pt Pt Pt Pt Pt Pt Ge Ge Ge Pt Pt Pt Pt Pt Pt Ge Ge", "substrate_atoms": 80, "positions_from_the_learned_potential_A": [[3.43, 5.68, 6.94], [-4.02, 6.28, 7.96], [1.86, 3.66, 7.93], [0.09, 2.44, 8.7], [2.58, 5.33, 8.57], [-1.78, 6.99, 9.21], [-0.94, 10.07, 9.18], [1.73, 4.96, 10.29], [0.89, 2.14, 10.73], [-1.53, 8.47, 11.72], [-0.69, 5.86, 11.77], [2.53, 4.68, 12.4], [-0.0, 1.83, 12.4], [0.69, 3.51, 13.01], [-3.51, 6.61, 13.06], [-0.86, 7.22, 14.08], [3.38, 4.38, 14.47], [0.99, 4.99, 15.5], [1.84, 2.39, 15.55], [0.0, 1.22, 16.16], [2.53, 4.07, 16.16], [-1.84, 5.75, 16.77], [-0.99, 8.86, 16.82], [1.67, 3.76, 17.84], [-4.2, 6.62, 18.24], [-1.54, 7.23, 19.26], [-0.69, 10.34, 19.31], [2.56, 3.46, 19.87], [-0.0, 0.61, 19.91], [0.76, 2.27, 20.54], [1.39, 5.25, 20.79], [-1.03, 5.99, 21.52], [-1.68, 9.2, 22.31], [1.46, 3.65, 24.21], [-3.14, 6.85, 23.1], [0.17, 11.11, 23.3], [-2.05, 8.21, 23.95], [-0.96, 9.64, 24.86], [-0.48, 7.11, 23.9], [-2.47, 7.2, 25.59], [-1.62, 5.68, 6.94], [1.04, 6.28, 7.96], [-3.2, 3.66, 7.93], [0.09, 8.15, 8.7], [-2.48, 5.33, 8.57], [3.28, 6.99, 9.21], [-0.94, 4.36, 9.18], [-3.33, 4.96, 10.29], [0.89, 7.84, 10.73], [-1.53, 2.76, 11.72], [4.37, 5.86, 11.77], [-2.53, 4.68, 12.4], [0.0, 7.53, 12.4], [0.69, 9.21, 13.01], [1.54, 6.61, 13.06], [-0.86, 1.52, 14.08], [-1.67, 4.38, 14.47], [-4.07, 4.99, 15.5], [1.84, 8.1, 15.55], [0.0, 6.92, 16.16], [-2.53, 4.07, 16.16], [3.22, 5.75, 16.77], [-0.99, 3.15, 16.82], [1.67, 9.47, 17.84], [0.86, 6.62, 18.24], [3.51, 7.23, 19.26], [-0.69, 4.64, 19.31], [-2.54, 3.46, 19.89], [-0.03, 6.31, 19.91], [0.7, 7.97, 20.59], [-3.6, 5.32, 20.7], [4.12, 6.02, 21.56], [-1.19, 3.07, 22.08], [1.46, 9.34, 23.01], [2.13, 6.62, 23.15], [0.33, 5.18, 23.03], [-2.14, 2.6, 23.72], [-1.34, 4.23, 24.4], [-0.7, 1.5, 24.46], [1.77, 8.03, 25.41], [4.16, 5.77, 37.86], [1.66, 5.78, 37.62], [1.16, 10.02, 37.34], [1.16, 1.52, 37.35], [-1.32, 5.77, 37.33], [-1.8, 2.32, 36.97], [-1.81, 9.24, 36.95], [0.29, 3.78, 37.29], [0.28, 7.76, 37.31], [-2.89, 5.78, 35.48], [4.57, 5.79, 35.33], [-0.72, 4.15, 35.04], [-0.71, 7.38, 35.05], [1.67, 5.76, 34.9], [1.34, 2.26, 34.59], [1.3, 9.31, 34.57], [-1.64, 9.54, 34.4], [-1.69, 2.01, 34.42], [-0.18, 5.77, 33.13], [-2.81, 5.78, 32.94], [1.84, 4.17, 32.58], [1.82, 7.36, 32.57], [4.32, 5.79, 32.53], [-1.05, 7.97, 32.22], [-1.06, 3.58, 32.22], [0.93, 9.62, 32.02], [0.93, 1.97, 32.08], [2.67, 5.91, 30.59], [0.14, 5.83, 30.61], [-0.29, 10.28, 29.93], [-0.39, 1.76, 30.01], [-2.79, 6.42, 30.24], [1.78, 8.28, 29.95], [1.95, 3.63, 29.87], [-1.38, 4.17, 29.73], [-0.91, 7.91, 29.55], [0.19, 0.74, 27.78], [2.71, 6.54, 27.99], [-3.04, 4.68, 27.99], [-2.64, 7.64, 27.68], [-0.15, 6.24, 27.77], [-0.47, 3.27, 27.61], [-0.79, 9.93, 27.24], [1.68, 4.38, 27.47], [1.1, 8.26, 27.14]], "relaxed_positions_A": [[3.43, 5.68, 6.94], [-4.02, 6.28, 7.96], [1.86, 3.66, 7.93], [0.09, 2.44, 8.7], [2.58, 5.33, 8.57], [-1.78, 6.99, 9.21], [-0.94, 10.07, 9.18], [1.73, 4.96, 10.29], [0.89, 2.14, 10.73], [-1.53, 8.47, 11.72], [-0.69, 5.86, 11.77], [2.53, 4.68, 12.4], [0.0, 1.83, 12.4], [0.69, 3.51, 13.01], [-3.51, 6.61, 13.06], [-0.86, 7.22, 14.08], [3.38, 4.38, 14.47], [0.99, 4.99, 15.5], [1.84, 2.39, 15.55], [0.0, 1.22, 16.16], [2.53, 4.07, 16.16], [-1.84, 5.75, 16.77], [-0.99, 8.86, 16.82], [1.67, 3.76, 17.84], [-4.2, 6.62, 18.24], [-1.54, 7.23, 19.26], [-0.69, 10.34, 19.31], [2.55, 3.46, 19.97], [-0.01, 0.6, 19.92], [0.73, 2.25, 20.54], [1.48, 5.36, 20.64], [-0.93, 6.2, 21.57], [-1.7, 8.9, 22.15], [0.84, 2.96, 23.33], [-3.3, 6.0, 23.11], [-0.08, 10.27, 23.19], [-2.59, 7.75, 23.76], [-1.94, 9.43, 24.75], [-1.02, 6.77, 24.36], [-3.51, 7.02, 25.44], [-1.62, 5.68, 6.94], [1.04, 6.28, 7.96], [-3.2, 3.66, 7.93], [0.09, 8.15, 8.7], [-2.48, 5.33, 8.57], [3.28, 6.99, 9.21], [-0.94, 4.36, 9.18], [-3.33, 4.96, 10.29], [0.89, 7.84, 10.73], [-1.53, 2.76, 11.72], [4.37, 5.86, 11.77], [-2.53, 4.68, 12.4], [0.0, 7.53, 12.4], [0.69, 9.21, 13.01], [1.54, 6.61, 13.06], [-0.86, 1.52, 14.08], [-1.67, 4.38, 14.47], [-4.07, 4.99, 15.5], [1.84, 8.1, 15.55], [0.0, 6.92, 16.16], [-2.53, 4.07, 16.16], [3.22, 5.75, 16.77], [-0.99, 3.15, 16.82], [1.67, 9.47, 17.84], [0.86, 6.62, 18.24], [3.51, 7.23, 19.26], [-0.69, 4.64, 19.31], [-2.48, 3.44, 19.95], [-0.01, 6.33, 19.91], [0.65, 8.04, 20.44], [-3.58, 5.31, 20.59], [4.18, 5.98, 21.6], [-1.61, 3.48, 21.93], [1.06, 8.39, 23.02], [1.6, 5.8, 23.6], [-0.45, 4.79, 23.19], [-2.61, 1.79, 24.02], [-1.71, 3.5, 24.73], [-1.02, 0.79, 24.89], [0.67, 9.4, 25.24], [2.99, 6.09, 37.42], [0.48, 6.1, 37.18], [-0.01, 10.34, 36.9], [-0.01, 1.84, 36.91], [-2.5, 6.09, 36.89], [-2.98, 2.64, 36.53], [-2.99, 9.56, 36.51], [-0.88, 4.1, 36.85], [-0.9, 8.08, 36.87], [-4.06, 6.1, 35.04], [3.4, 6.11, 34.89], [-1.9, 4.47, 34.6], [-1.88, 7.7, 34.61], [0.49, 6.08, 34.46], [0.16, 2.58, 34.15], [0.13, 9.63, 34.13], [-2.81, 9.86, 33.96], [-2.87, 2.33, 33.98], [-1.35, 6.09, 32.69], [-3.99, 6.1, 32.5], [0.66, 4.49, 32.14], [0.64, 7.68, 32.13], [3.14, 6.11, 32.09], [-2.22, 8.29, 31.78], [-2.24, 3.9, 31.78], [-0.2, 9.93, 31.61], [-0.31, 2.3, 31.67], [1.51, 6.23, 30.13], [-1.04, 6.11, 30.16], [-1.6, 10.42, 29.63], [-1.56, 2.04, 29.5], [-3.94, 6.89, 29.93], [0.68, 8.57, 29.54], [0.71, 3.92, 29.41], [-2.4, 4.41, 29.1], [-2.0, 8.13, 29.04], [-1.01, 0.94, 26.82], [1.64, 6.86, 27.36], [-4.47, 5.11, 27.96], [-3.81, 7.83, 27.32], [-1.19, 6.57, 27.28], [-1.6, 3.42, 26.98], [-2.01, 10.02, 26.96], [0.51, 4.67, 27.06], [0.13, 8.68, 26.79]], "largest_force_eV_per_A": 0.079}, "notes_on_the_results": {"warnings": ["The joined cell has rearranged, moving an atom of F in CaPdF₆ by 1.5 Å, and another search could end elsewhere.", "The crystals have begun to react or mix, and the values include that. These atoms have lost at least half of their shortest bonds to their own crystal, and are bonded to the other: 1 F of CaPdF₆ (from Pd to Ge).", "Alone, the slab of Pt₂Ge has rearranged, moving an atom of Pt by 1.4 Å. Its bare levels are that slab's, and the work is measured against it."]}, "run_times": ["structure search with the learned potential PET-MAD and D3 (125 atoms): 310 s on 16 vCPUs (Intel Xeon).", "r²SCAN+rVV10 potentials and edges of a bulk crystal in our DFT code (8 atoms): 11 s on 16 vCPUs (Intel Xeon).", "HSE06 band edges of a bulk crystal in our DFT code (8 atoms): 24 s on 16 vCPUs (AMD EPYC).", "r²SCAN+rVV10 relaxation of a slab in our DFT code, 4 runs (45 to 125 atoms): 40 to 1,140 s each on 16 vCPUs (AMD EPYC, Intel Xeon).", "r²SCAN+rVV10 single point of a slab in our DFT code, 3 runs (45 to 125 atoms): 42 to 444 s each on 16 vCPUs (AMD EPYC, Intel Xeon)."]}